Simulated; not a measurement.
{"series": "Local modes of C_S(-1) across hosts", "what_changes": "the host", "about": "These values are gathered from the members' own records, and the series may have further members that aren't given here. A pair of members is compared in the methods that have both. The methods disagree on it if two put it in opposite orders, each by more than any stated margin, and it's otherwise too close to tell if one is within that margin. Signs are counted likewise. A percentage is null where the mean size is within the margin. Agreement between methods doesn't show that they're right.", "quantities": [{"quantity": "the harmonic wavenumber of the highest local vibrational mode of the defect's light atoms and their neighbours, in cm⁻¹", "methods_and_checks": ["Plane-wave PAW DFT in VASP, by finite displacements, in cells of 64 to 224 sites. Each method relaxes the defect itself, on one fixed lattice. A mode counts as local only outside the host's phonon bands, so a defect with none may still vibrate faster than one whose mode lies in a gap between them. Another method's value is for the mode that is highest in r²SCAN, though it may not be that method's own highest. It's r²SCAN's value times their ratio, which may be from a smaller cell or fewer k-points. A small v is a vacancy. For modes of heavier atoms, r²SCAN passed a check against 45 measured lines in semiconductors, with none in an oxide. It found no mode for one. Its harmonic values of the rest were 2.0% off on average and 9% at worst, and its changes between defects in one host were 8% off, with the right sign in 269 of the 270 that were over 3%. HSE06 was about 2% off, and PBEsol and RPBE 3 to 4% too low."], "members": [{"member": "bulk 2H-MoS₂", "note": "In r²SCAN it lies 24% above the host's phonon bands. The light atom with the largest share is C (92%), which is nearest to Mo at 2.04 Å and Mo at 2.04 Å.", "r²SCAN": 590.0, "HSE06": 592.0, "PBEsol": 588.0, "RPBE": 580.0}, {"member": "bulk 2H-WS₂", "note": "In r²SCAN it lies 41% above the host's phonon bands. The light atom with the largest share is C (96%), which is nearest to W at 2.05 Å and W at 2.05 Å.", "r²SCAN": 632.0, "HSE06": 633.0, "PBEsol": 627.0, "RPBE": 620.0}], "agreement": {"margin": 10.0, "all methods": {"on_each_member's_sign": {"agree": 2, "disagree": 0}, "on_each_pair's_order": {"agree": 1, "disagree": 0}}, "HSE06 against r²SCAN": {"on_each_member's_sign": {"agree": 2, "disagree": 0}, "on_each_pair's_order": {"agree": 1, "disagree": 0}, "mean_difference": 1.5, "mean_absolute_difference_as_percent_of_the_mean_size": 0.2, "mean_absolute_difference_in_changes_between_members_as_percent_of_their_mean_size": 2.4}, "PBEsol against r²SCAN": {"on_each_member's_sign": {"agree": 2, "disagree": 0}, "on_each_pair's_order": {"agree": 1, "disagree": 0}, "mean_difference": -3.5, "mean_absolute_difference_as_percent_of_the_mean_size": 0.6, "mean_absolute_difference_in_changes_between_members_as_percent_of_their_mean_size": 7.1}, "RPBE against r²SCAN": {"on_each_member's_sign": {"agree": 2, "disagree": 0}, "on_each_pair's_order": {"agree": 1, "disagree": 0}, "mean_difference": -11.0, "mean_absolute_difference_as_percent_of_the_mean_size": 1.8, "mean_absolute_difference_in_changes_between_members_as_percent_of_their_mean_size": 4.8}}}]}